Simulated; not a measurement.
{"material": "Pnma LaRhO₃(001) on Pnma SrZrO₃(001)", "family": "junctions of semiconductors and insulators", "design": {"substrate": "SrZrO3", "film": "LaRhO3", "fit": 1}, "method": "One abrupt interface between two stoichiometric slabs in vacuum, at 0 K, with the film strained to the substrate. Indices are on the axes of each space group's standard setting. Each crystal was relaxed beforehand in r²SCAN+rVV10 in VASP. The learned potential PET-MAD ranked its faces and endings, and with D3 chose the arrangement, and but for magnetic metals and some other magnets set the film's thinning and inner displacements and each slab's far face, which DFT holds as they are. r²SCAN+rVV10 in our DFT code (PAW, 480 eV, dipole correction) relaxed up to 6 Å on each side of the interface, and the same atoms of each slab alone, for up to three pairs of endings. The values are those of the pair with the highest work of separation less the cost of its two cuts, which is the potential's less what the bare slabs gain in DFT. Band edges are those of the unstrained bulk crystals in HSE06, plus any spin–orbit shift from r²SCAN in VASP, lined up by the atoms' potentials in each slab's middle, and followed to the interface along any field there.", "check_against_measurements": {"summary": "The valence offsets were compared with published measurements on 103 pairs, whatever face was measured, and the conduction offsets on 40, many of them derived from measured gaps. They were 0.91 and 0.93 eV off (root mean square). Half of the valence offsets were within 0.38 eV, but 19 missed by over 1 eV, and the worst by 3.9 eV. Sorted afterwards, those with a face that is said to be made neutral by a partly filled plane, or with a warning of a field, did no better than predicting no change, and those with a gap of over 6 eV were about 1.2 eV off. The work and the dipole are unchecked. About a fifth of the library was added after this comparison: most of its magnets, ordered alloys and semimetals, every crystal of over 24 atoms, and those with Pr, Nd or a noble gas.", "properties": {"valence offset": {"bar": "missed, with a mean error in a change of 0.92 eV, against a bar of 0.35 and 1.76 for predicting no change", "least_change_taken_as_resolved": "0.95 eV"}, "conduction offset": {"bar": "missed, with a mean error in a change of 0.70 eV, against a bar of 0.35 and 1.42 for predicting no change", "least_change_taken_as_resolved": "0.95 eV"}}}, "warnings": ["Nothing tests how far the two crystals would react in time, or whether this interface could be grown. Other faces, endings or oxygen contents can give very different values."], "substrate": {"formula": "SrZrO3", "space_group": "Pnma", "lattice_lengths_A": [5.826, 8.203, 5.782], "face": "(001)", "cells_in_the_ending": 1, "outer_planes_before_relaxing": "O₂, O at 0.8 Å, Sr₂Zr₂ at 1.2 Å, O at 1.6 Å", "on_the_relaxed_bare_face": "each element's outermost atom lies at a depth of 0.0 Å for O, 0.7 Å for Sr and 0.9 Å for Zr", "hse06_gap_eV": 5.3, "r2scan_rvv10_gap_without_spin_orbit_coupling_eV": 4.28, "spin_orbit_coupling_included": true, "bare_ionisation_energy_eV": 7.03, "bare_electron_affinity_eV": 1.72}, "film": {"formula": "LaRhO3", "space_group": "Pnma", "lattice_lengths_A": [5.721, 7.881, 5.514], "face": "(001)", "cells_in_the_ending": 1, "outer_planes_before_relaxing": "O₂, O at 0.5 Å, La₂Rh₂ at 1.1 Å, O at 1.6 Å", "on_the_relaxed_bare_face": "each element's outermost atom lies at a depth of 0.0 Å for O, 0.7 Å for La and 1.0 Å for Rh", "note": "The lattice lengths are the unstrained crystal's, and the bare levels the strained film's.", "hse06_gap_eV": 2.15, "r2scan_rvv10_gap_without_spin_orbit_coupling_eV": 0.87, "spin_orbit_coupling_included": true, "bare_ionisation_energy_eV": 5.37, "bare_electron_affinity_eV": 3.23}, "fit": "1 cell of LaRhO₃(001) on 1 of SrZrO₃(001), with [100] along [100], in 47.8 Å² and 150 atoms; the film is strained by +4.1% and +1.8% in the plane and −3.6% along its normal", "values": {"valence_offset_eV": 1.76, "conduction_offset_eV": -1.4, "work_of_separation_J_per_m2": 3.2, "shortest_distance_across_A": 2.05, "interface_dipole_eV": 0.1, "alignment": "straddling (type I), with the lower conduction edge in LaRhO₃ and the higher valence edge in LaRhO₃"}, "standard_errors": {}, "definitions": {"valence_offset_eV": "The film's valence edge less the substrate's.", "conduction_offset_eV": "The film's conduction edge less the substrate's.", "work_of_separation_J_per_m2": "The energy to part the interface into two relaxed slabs, with the film still strained.", "shortest_distance_across_A": "The shortest distance between an atom of the substrate and one of the film.", "interface_dipole_eV": "How far joining raises the film's levels against the substrate's, from where a common vacuum level puts them."}, "search": ["the learned potential PET-MAD, with D3's dispersion, relaxed 32 placings of 2 pairs of endings, and has a work of separation of 3.20 J/m² for this one", "SrZrO₃ ends, before relaxing and in one cell of its face, in O₂, O at 0.8 Å, Sr₂Zr₂ at 1.2 Å, O at 1.6 Å", "LaRhO₃ ends, before relaxing and in one cell of its face, in O₂, O at 0.5 Å, La₂Rh₂ at 1.1 Å, O at 1.6 Å"], "other_endings": ["in the same DFT with SrZrO₃ ending in O, O at 0.4 Å, O at 1.2 Å, Sr₂Zr₂ at 1.7 Å (the cut goes through a plane of O₂, and leaves it partly filled, with O), which ranks 1.02 J/m² behind: valence offset +2.02 eV, conduction offset −1.14 eV, dipole +0.08 eV and work of separation 2.32 J/m², with a bare ionisation energy of 7.31 eV for SrZrO₃ and O–Zr nearest across (its joined cell's furthest atom, of O, moved 1.58 Å; less sure, for a rearranged joined cell)"], "bonding": "shortest distance across 2.05 Å (Rh–O, the film's atom first); contacts within 1.17 times their covalent radii and 0.7 Å of both atoms' shortest: Rh–O 4.2 per nm² at 2.05 Å, O–Zr 4.2 per nm² at 2.11 Å, O–Sr 6.3 per nm² at 2.42–2.74 Å, La–O 8.4 per nm² at 2.48–3.16 Å", "structure": {"cell_A": [[5.826, 0.0, 0.0], [0.0, 8.203, 0.0], [0.0, 0.0, 53.76]], "symbols": "O O O Sr Zr Zr Sr O O O O O O Sr Zr Zr Sr O O O O O O Sr Zr Zr Sr O O O O O O Sr Zr Zr Sr O O O O O O Sr Zr Zr Sr O O O O O O Sr Zr Zr Sr O O O O O O Sr Zr Zr Sr O O O O O O La Rh Rh La O O O O O O La Rh Rh La O O O O O O La Rh Rh La O O O O O O La Rh Rh La O O O O O O La Rh Rh La O O O O O O La Rh Rh La O O O O O O La Rh Rh La O O O O O O La Rh Rh La O O O", "substrate_atoms": 70, "positions_from_the_learned_potential_A": [[1.92, 4.05, 6.65], [1.92, 0.05, 6.65], [5.61, 6.15, 7.16], [3.08, 2.05, 7.53], [0.24, 8.16, 7.6], [0.24, 4.15, 7.6], [3.06, 6.16, 7.37], [5.65, 2.05, 7.6], [4.13, 4.29, 8.75], [4.13, 8.01, 8.75], [1.12, 4.35, 9.35], [1.12, 7.95, 9.35], [2.74, 2.05, 10.02], [5.63, 6.15, 10.45], [2.95, 0.01, 10.42], [2.95, 4.09, 10.42], [0.18, 2.05, 10.48], [3.03, 6.15, 10.83], [4.59, 3.79, 11.67], [4.59, 0.31, 11.67], [1.67, 3.79, 12.11], [1.67, 0.31, 12.11], [0.11, 6.15, 12.92], [3.09, 2.05, 13.3], [0.0, 0.0, 13.34], [0.0, 4.1, 13.34], [2.74, 6.15, 13.37], [5.72, 2.05, 13.76], [4.15, 4.41, 14.56], [4.15, 7.89, 14.56], [1.24, 4.41, 15.0], [1.24, 7.89, 15.0], [2.81, 2.05, 15.81], [5.65, 6.15, 16.19], [2.91, 0.0, 16.23], [2.91, 4.1, 16.23], [0.18, 2.05, 16.26], [3.02, 6.15, 16.65], [4.59, 3.79, 17.46], [4.59, 0.31, 17.46], [1.67, 3.79, 17.89], [1.67, 0.31, 17.89], [0.11, 6.15, 18.7], [3.09, 2.05, 19.08], [0.0, 0.0, 19.12], [0.0, 4.1, 19.12], [2.74, 6.15, 19.16], [5.72, 2.05, 19.54], [4.15, 4.41, 20.35], [4.15, 7.89, 20.35], [1.24, 4.43, 20.77], [1.24, 7.87, 20.77], [2.79, 2.05, 21.56], [5.63, 6.15, 21.96], [2.91, 0.0, 22.02], [2.91, 4.1, 22.02], [0.19, 2.05, 22.03], [3.03, 6.15, 22.44], [4.59, 3.76, 23.2], [4.6, 0.34, 23.2], [1.66, 3.77, 23.65], [1.66, 0.33, 23.65], [0.1, 6.15, 24.46], [3.08, 2.05, 24.9], [5.8, 0.0, 24.88], [5.8, 4.1, 24.87], [2.68, 6.15, 24.99], [5.72, 2.05, 25.34], [4.15, 4.45, 26.06], [4.15, 7.85, 26.07], [3.95, 8.05, 47.11], [3.95, 4.3, 47.1], [5.61, 2.06, 46.45], [2.78, 6.17, 46.43], [5.67, 4.15, 46.13], [5.67, 8.18, 46.14], [3.29, 2.07, 46.3], [0.29, 6.17, 46.06], [1.74, 0.39, 45.31], [1.73, 3.75, 45.3], [4.7, 0.36, 44.47], [4.68, 3.72, 44.48], [3.1, 6.17, 44.12], [0.43, 2.06, 43.79], [2.9, 4.12, 43.64], [2.9, 0.01, 43.65], [5.49, 6.17, 43.53], [2.77, 2.07, 43.16], [1.16, 7.78, 42.62], [1.15, 4.55, 42.62], [4.07, 7.8, 41.97], [4.06, 4.53, 41.97], [5.68, 2.06, 41.43], [2.53, 6.17, 41.09], [5.82, 4.11, 40.97], [5.82, 0.02, 40.97], [3.29, 2.07, 40.85], [0.14, 6.17, 40.51], [1.76, 0.43, 39.97], [1.75, 3.69, 39.96], [4.67, 0.43, 39.31], [4.66, 3.69, 39.31], [3.05, 6.17, 38.78], [0.38, 2.06, 38.43], [2.91, 4.12, 38.31], [2.91, 0.01, 38.31], [5.44, 6.17, 38.19], [2.77, 2.06, 37.85], [1.16, 7.79, 37.3], [1.15, 4.53, 37.31], [4.07, 7.8, 36.66], [4.06, 4.53, 36.65], [5.68, 2.06, 36.12], [2.53, 6.17, 35.77], [5.82, 4.11, 35.65], [5.82, 0.02, 35.65], [3.29, 2.07, 35.53], [0.14, 6.17, 35.19], [1.76, 0.43, 34.65], [1.75, 3.69, 34.65], [4.67, 0.43, 33.99], [4.66, 3.69, 34.0], [3.05, 6.17, 33.46], [0.38, 2.06, 33.11], [2.91, 4.12, 32.99], [2.91, 0.01, 32.99], [5.44, 6.17, 32.87], [2.77, 2.06, 32.53], [1.16, 7.79, 31.99], [1.15, 4.53, 31.99], [4.07, 7.8, 31.33], [4.06, 4.53, 31.33], [5.67, 2.06, 30.78], [2.54, 6.17, 30.47], [5.82, 4.11, 30.34], [5.82, 0.01, 30.34], [3.28, 2.06, 30.18], [0.14, 6.17, 29.89], [1.76, 0.41, 29.32], [1.75, 3.7, 29.31], [4.68, 0.4, 28.66], [4.68, 3.73, 28.66], [3.11, 6.16, 28.15], [0.38, 2.06, 27.81], [2.91, 4.14, 27.67], [2.91, 8.18, 27.67], [5.48, 6.15, 27.62], [2.7, 2.06, 27.26], [1.22, 7.88, 26.53], [1.21, 4.43, 26.53]], "relaxed_positions_A": [[1.92, 4.05, 6.65], [1.92, 0.05, 6.65], [5.61, 6.15, 7.16], [3.08, 2.05, 7.53], [0.24, 8.16, 7.6], [0.24, 4.15, 7.6], [3.06, 6.16, 7.37], [5.65, 2.05, 7.6], [4.13, 4.29, 8.75], [4.13, 8.01, 8.75], [1.12, 4.35, 9.35], [1.12, 7.95, 9.35], [2.74, 2.05, 10.02], [5.63, 6.15, 10.45], [2.95, 0.01, 10.42], [2.95, 4.09, 10.42], [0.18, 2.05, 10.48], [3.03, 6.15, 10.83], [4.59, 3.79, 11.67], [4.59, 0.31, 11.67], [1.67, 3.79, 12.11], [1.67, 0.31, 12.11], [0.11, 6.15, 12.92], [3.09, 2.05, 13.3], [0.0, 0.0, 13.34], [0.0, 4.1, 13.34], [2.74, 6.15, 13.37], [5.72, 2.05, 13.76], [4.15, 4.41, 14.56], [4.15, 7.89, 14.56], [1.24, 4.41, 15.0], [1.24, 7.89, 15.0], [2.81, 2.05, 15.81], [5.65, 6.15, 16.19], [2.91, 0.0, 16.23], [2.91, 4.1, 16.23], [0.18, 2.05, 16.26], [3.02, 6.15, 16.65], [4.59, 3.79, 17.46], [4.59, 0.31, 17.46], [1.67, 3.79, 17.89], [1.67, 0.31, 17.89], [0.11, 6.15, 18.7], [3.09, 2.05, 19.08], [0.0, 0.0, 19.12], [0.0, 4.1, 19.12], [2.74, 6.15, 19.16], [5.72, 2.05, 19.54], [4.15, 4.41, 20.35], [4.15, 7.89, 20.35], [1.24, 4.43, 20.78], [1.24, 7.88, 20.78], [2.79, 2.05, 21.57], [5.64, 6.15, 21.96], [2.91, 0.0, 22.01], [2.91, 4.1, 22.01], [0.19, 2.05, 22.02], [3.03, 6.15, 22.45], [4.6, 3.76, 23.21], [4.6, 0.34, 23.21], [1.67, 3.77, 23.66], [1.67, 0.34, 23.66], [0.1, 6.15, 24.48], [3.09, 2.05, 24.91], [5.81, 0.01, 24.86], [5.81, 4.1, 24.86], [2.68, 6.15, 24.99], [5.72, 2.05, 25.36], [4.16, 4.46, 26.07], [4.16, 7.85, 26.07], [3.96, 8.04, 47.1], [3.96, 4.29, 47.1], [5.62, 2.06, 46.45], [2.79, 6.17, 46.42], [5.67, 4.15, 46.12], [5.68, 8.18, 46.13], [3.3, 2.07, 46.3], [0.3, 6.16, 46.06], [1.75, 0.38, 45.3], [1.74, 3.74, 45.3], [4.71, 0.36, 44.46], [4.68, 3.72, 44.48], [3.1, 6.16, 44.12], [0.44, 2.06, 43.78], [2.9, 4.12, 43.64], [2.91, 0.0, 43.64], [5.49, 6.16, 43.53], [2.78, 2.06, 43.16], [1.17, 7.78, 42.62], [1.16, 4.54, 42.62], [4.07, 7.79, 41.97], [4.07, 4.52, 41.97], [5.69, 2.06, 41.43], [2.53, 6.16, 41.09], [5.83, 4.11, 40.97], [5.83, 0.01, 40.96], [3.29, 2.06, 40.85], [0.14, 6.16, 40.5], [1.76, 0.42, 39.97], [1.75, 3.68, 39.96], [4.67, 0.42, 39.31], [4.67, 3.69, 39.31], [3.06, 6.16, 38.77], [0.38, 2.06, 38.43], [2.91, 4.11, 38.31], [2.91, 0.01, 38.31], [5.45, 6.16, 38.19], [2.77, 2.06, 37.84], [1.16, 7.79, 37.3], [1.16, 4.53, 37.31], [4.07, 7.79, 36.65], [4.07, 4.52, 36.65], [5.69, 2.06, 36.11], [2.53, 6.16, 35.77], [5.83, 4.11, 35.65], [5.83, 0.01, 35.65], [3.29, 2.06, 35.53], [0.14, 6.16, 35.18], [1.76, 0.42, 34.65], [1.75, 3.68, 34.64], [4.67, 0.42, 33.99], [4.67, 3.69, 33.99], [3.06, 6.16, 33.45], [0.38, 2.06, 33.11], [2.91, 4.11, 32.99], [2.91, 0.01, 32.99], [5.45, 6.16, 32.87], [2.77, 2.06, 32.52], [1.16, 7.79, 31.98], [1.16, 4.53, 31.99], [4.07, 7.8, 31.33], [4.07, 4.52, 31.33], [5.68, 2.06, 30.78], [2.54, 6.16, 30.46], [5.82, 4.11, 30.34], [5.82, 0.01, 30.34], [3.29, 2.06, 30.18], [0.14, 6.16, 29.89], [1.75, 0.4, 29.33], [1.75, 3.71, 29.33], [4.68, 0.4, 28.66], [4.68, 3.72, 28.66], [3.1, 6.16, 28.15], [0.38, 2.06, 27.79], [2.91, 4.14, 27.67], [2.91, 8.17, 27.67], [5.49, 6.15, 27.61], [2.73, 2.06, 27.3], [1.22, 7.87, 26.54], [1.21, 4.44, 26.54]], "largest_force_eV_per_A": 0.035}, "run_times": ["structure search with the learned potential PET-MAD and D3 (150 atoms): 504 s on 16 vCPUs (AMD EPYC).", "r²SCAN+rVV10 potentials and edges of a bulk crystal in our DFT code, 2 runs (20 atoms): 6 to 7 s each on 16 vCPUs (AMD EPYC).", "HSE06 band edges of a bulk crystal in our DFT code, 2 runs (20 atoms): 7 to 8 s each on 60 vCPUs (AMD EPYC).", "r²SCAN+rVV10 relaxation of a slab in our DFT code, 5 runs (70 to 150 atoms): 81 to 732 s each on 16 vCPUs (AMD EPYC, Intel Xeon).", "r²SCAN+rVV10 single point of a slab in our DFT code, 5 runs (70 to 150 atoms): 58 to 420 s each on 16 vCPUs (AMD EPYC, Intel Xeon)."]}